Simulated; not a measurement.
{"material": "amorphous Si₇₃Sc₂₀Ta₇ oxide", "family": "silicate, aluminate and oxynitride glasses", "design": {"Al": 0, "Mg": 0, "Sr": 0, "La": 0, "Y": 0, "Sc": 20, "Ta": 7, "Ti": 0, "nitrogen": 0}, "nominal_atomic_percent": {"Si": 24.87, "Sc": 6.81, "Ta": 2.38, "O": 65.93}, "method": "One small cell of this glass, which a learned potential quenched from the melt. r²SCAN in the DFT code relaxed the atoms without spin, in a cell whose volume the potential had set, and HSE06 was run on the result. A gap lies between a cell's highest filled and lowest empty levels at Γ, so tail and defect states count. The formation energy is from the elements' crystals and O₂ and N₂ molecules, with no correction. The quench is many orders of magnitude faster than any real melt's, and the glass has no hydrogen or pores, so a deposited film may be denser or lighter. This composition may crystallise or unmix when it is really melted.", "check_against_measurements": "None of these values has been checked against measurements.", "atoms_in_the_cell": {"O": 51, "Sc": 4, "Si": 20, "Ta": 2}, "shows_crystalline_order": false, "formation_energy_ev_per_atom": -3.026, "r2scan_gap_ev": 4.181, "hse06_gap_ev": 5.373, "relaxation": {"converged": true, "steps": 10, "energy_change_ev": -0.126, "largest_force_left_ev_per_angstrom": 0.021}, "structure_from_the_learned_potential": {"cubic_cell_side_angstrom": 10.503, "positions_angstrom": {"O": [[6.33, 1.169, 10.426], [3.22, 1.457, 3.832], [3.578, 2.163, 6.309], [1.438, 4.687, 6.845], [5.749, 7.772, 7.762], [1.302, 2.147, 10.268], [9.75, 8.911, 5.076], [8.253, 2.024, 3.362], [2.816, 8.224, 6.816], [3.973, 5.632, 6.662], [5.745, 6.649, 3.438], [9.393, 4.874, 6.104], [2.313, 8.807, 4.188], [6.263, 6.132, 0.466], [6.968, 4.314, 2.328], [7.527, 6.783, 6.115], [10.279, 2.718, 7.425], [8.058, 1.765, 8.553], [5.355, 1.92, 8.223], [3.042, 6.368, 3.656], [9.159, 10.227, 2.435], [6.668, 3.677, 9.759], [4.425, 3.798, 3.628], [5.705, 1.462, 4.823], [3.691, 8.465, 9.601], [3.913, 10.192, 5.686], [5.034, 1.969, 2.018], [8.421, 9.581, 0.037], [2.89, 8.245, 1.661], [9.236, 0.471, 6.576], [10.498, 2.13, 1.976], [6.854, 4.435, 5.148], [4.08, 10.433, 0.768], [2.825, 6.047, 8.786], [1.266, 10.203, 6.199], [6.476, 10.109, 1.904], [8.617, 5.261, 0.264], [8.46, 8.188, 8.157], [2.494, 3.098, 1.871], [10.494, 7.063, 10.21], [7.263, 5.833, 8.522], [1.667, 9.909, 10.367], [8.524, 6.076, 3.84], [10.129, 4.953, 8.699], [8.018, 7.958, 2.08], [0.557, 4.48, 0.66], [3.31, 3.569, 8.405], [10.496, 0.463, 8.795], [0.715, 7.311, 2.766], [2.803, 0.955, 8.54], [10.495, 0.889, 4.283]], "Sc": [[9.776, 8.765, 9.451], [4.505, 5.539, 4.575], [6.578, 2.912, 3.781], [9.563, 7.858, 3.489]], "Si": [[1.054, 3.002, 1.115], [7.17, 5.19, 9.983], [10.399, 4.328, 7.253], [3.71, 2.608, 2.8], [4.18, 1.192, 5.149], [9.456, 1.403, 7.85], [3.081, 9.217, 0.415], [2.54, 9.362, 5.665], [2.259, 7.618, 3.053], [6.621, 2.158, 9.207], [7.955, 9.529, 1.55], [8.074, 5.471, 5.331], [9.58, 1.251, 2.999], [2.847, 4.89, 7.619], [5.466, 0.643, 1.154], [10.167, 5.498, 10.233], [3.784, 2.109, 7.895], [1.486, 0.779, 9.474], [7.308, 7.214, 7.656], [10.291, 10.346, 5.508]], "Ta": [[7.027, 6.126, 2.276], [3.919, 7.428, 8.06]]}}, "structure_relaxed_by_dft": {"cubic_cell_side_angstrom": 10.503, "positions_angstrom": {"O": [[6.387, 1.18, 10.455], [3.218, 1.439, 3.834], [3.61, 2.178, 6.297], [1.446, 4.671, 6.836], [5.732, 7.697, 7.735], [1.304, 2.181, 10.276], [9.77, 8.908, 5.066], [8.278, 2.049, 3.404], [2.803, 8.198, 6.748], [3.954, 5.654, 6.653], [5.714, 6.6, 3.417], [9.393, 4.864, 6.124], [2.28, 8.841, 4.152], [6.297, 6.134, 0.46], [6.921, 4.3, 2.345], [7.545, 6.765, 6.097], [10.286, 2.715, 7.428], [8.057, 1.765, 8.542], [5.349, 1.903, 8.245], [2.999, 6.399, 3.652], [9.174, 10.264, 2.433], [6.667, 3.68, 9.743], [4.415, 3.772, 3.67], [5.716, 1.446, 4.822], [3.666, 8.459, 9.567], [3.917, 10.194, 5.684], [5.019, 1.966, 2.021], [8.397, 9.545, 0.064], [2.889, 8.261, 1.638], [9.244, 0.464, 6.574], [10.497, 2.159, 1.988], [6.864, 4.4, 5.178], [4.145, 10.409, 0.73], [2.798, 6.059, 8.768], [1.265, 10.197, 6.196], [6.506, 10.153, 1.951], [8.625, 5.23, 0.276], [8.431, 8.193, 8.126], [2.495, 3.103, 1.886], [10.438, 7.071, 10.209], [7.311, 5.814, 8.511], [1.699, 9.958, 10.376], [8.519, 6.023, 3.835], [10.169, 4.949, 8.712], [8.007, 7.979, 2.145], [0.578, 4.513, 0.688], [3.332, 3.584, 8.403], [10.493, 0.473, 8.815], [0.685, 7.343, 2.718], [2.777, 0.998, 8.523], [0.008, 0.898, 4.29]], "Sc": [[9.715, 8.743, 9.448], [4.448, 5.536, 4.544], [6.601, 2.905, 3.824], [9.541, 7.813, 3.526]], "Si": [[1.056, 3.025, 1.135], [7.188, 5.189, 9.983], [10.41, 4.324, 7.258], [3.706, 2.602, 2.817], [4.197, 1.191, 5.134], [9.462, 1.401, 7.846], [3.1, 9.229, 0.39], [2.538, 9.378, 5.63], [2.224, 7.649, 3.023], [6.626, 2.158, 9.214], [7.971, 9.529, 1.591], [8.074, 5.435, 5.328], [9.587, 1.272, 3.015], [2.846, 4.896, 7.613], [5.502, 0.658, 1.177], [10.163, 5.491, 10.246], [3.788, 2.123, 7.887], [1.48, 0.816, 9.482], [7.308, 7.181, 7.636], [10.294, 10.345, 5.495]], "Ta": [[7.021, 6.085, 2.291], [3.893, 7.428, 8.019]]}}, "run_times": ["a learned potential's quench at 7 K/ps in LAMMPS, 4 melts to a run, 4 runs (399 to 402 atoms): 4,082 to 4,164 s each on 4 vCPUs (Intel Xeon).", "a learned potential's quench of 6 small cells in LAMMPS (82 atoms): 218 s on 4 vCPUs (AMD EPYC).", "r²SCAN relaxation, 6 runs (77 to 82 atoms): 35 to 86 s each on 16 vCPUs (AMD EPYC, Intel Xeon).", "r²SCAN single point, 6 runs (77 to 82 atoms): 6 to 12 s each on 16 vCPUs (AMD EPYC, Intel Xeon).", "HSE06 single point, 6 runs (77 to 82 atoms): 13 to 29 s each on 16 vCPUs (AMD EPYC, Intel Xeon)."]}